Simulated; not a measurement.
{"formula": "SrSi(AsO4)2", "space_group": "C2/m", "property": "phonon spectrum", "method": {"name": "harmonic phonons by finite displacements in r²SCAN", "program": "Our DFT code for the forces and phonopy 4.13 for the interpolation, with our own scripts for the force constants and sums", "known_error": "In our tests of r²SCAN, 11 of 136 crystals with a measured structure had an imaginary mode, and in 7 crystals whose lowest mode was at 20i to 73i cm⁻¹, VASP's lay within 9 cm⁻¹ of it."}, "notes": ["The force constants are from frozen waves at 6 distinct wavevectors, on a superlattice that is at least 9 Å across.", "The LO–TO splitting is from Born charges and ε∞ found by perturbation theory in our DFT code with r²SCAN.", "The optical frequencies at Γ are without the shift of the longitudinal modes.", "The zone's boundary is listed only where a wave doubles the cell.", "The dispersion's lines are in the reciprocal axes of the conventional cell, and run from Γ up to the wave that doubles the primitive cell. A point with * is interpolated, which is least sure for the lowest branches, and can make a real mode imaginary. At ζ = 0 the longitudinal modes have their shift for that direction. On a superlattice under 10 Å across, a low mode with * can be off by half or more, as one was in our test of HfVGe.", "A negative frequency is an imaginary one.", "Wavevectors q are in the reciprocal axes of the conventional cell.", "The remaining notes are on the crystal's structure and ground state.", "The gap in r²SCAN is typically 20 to 30% too narrow, by our tests."], "caution": "Some of these results are doubtful; see the notes after them.", "structure": {"cell": {"a": 7.902, "b": 5.207, "c": 7.33, "beta": 93.94}, "sites": [["Sr", "2a", 0, 0, 0], ["Si", "2c", 0, 0, 0.5], ["As", "4i", 0.3672, 0, 0.6992], ["O", "4i", 0.2198, 0, 0.5239], ["O", "4i", 0.3104, 0, 0.9123], ["O", "8j", 0.0066, 0.2365, 0.3214]], "relaxed_in": "r²SCAN", "starting_structure": "a guess, made by putting other elements into a structure that a learned potential had relaxed, and scaling its cell"}, "values": {"has_imaginary_modes": true, "most_imaginary_frequency_cm-1": -48, "most_imaginary_at": "q = (1, 0, 1/2)", "highest_frequency_cm-1": 1028, "optical_frequencies_at_gamma_cm-1": [54, 103, 138, 155, 167, 169, 187, 222, 247, 264, 286, 329, 347, 349, 392, 408, 409, 415, 454, 479, 480, 532, 582, 595, 625, 760, 779, 828, 856, 892, 906, 952, 969], "highest_longitudinal_frequency_at_gamma_cm-1": 1028, "frequencies_at_zone_boundary_cm-1": {"q = (1, 0, 1/2)": [-48, 110, 112, 117, 133, 146, 149, 175, 179, 190, 231, 278, 287, 292, 296, 348, 351, 369, 376, 394, 415, 451, 500, 509, 545, 545, 595, 700, 760, 785, 870, 882, 900, 904, 937, 993], "q = (0, 0, 1/2)": [-32, 62, 72, 84, 92, 109, 135, 159, 199, 204, 210, 269, 275, 279, 328, 334, 365, 395, 408, 412, 413, 452, 479, 479, 533, 582, 601, 696, 760, 779, 827, 869, 906, 908, 970, 998], "q = (1/2, 1/2, 0)": [38, 74, 106, 126, 128, 142, 166, 187, 191, 255, 278, 283, 297, 305, 311, 329, 341, 343, 379, 392, 420, 446, 505, 521, 542, 559, 569, 661, 800, 829, 857, 863, 893, 900, 952, 987], "q = (1, 0, 0)": [46, 78, 81, 133, 138, 138, 148, 149, 174, 222, 228, 280, 285, 305, 322, 329, 341, 365, 376, 394, 413, 451, 506, 509, 544, 560, 579, 700, 760, 785, 878, 882, 889, 908, 934, 997], "q = (1/2, 1/2, 1/2)": [76, 81, 85, 124, 132, 142, 177, 184, 187, 252, 266, 293, 295, 301, 318, 331, 341, 343, 377, 390, 418, 447, 506, 509, 548, 550, 580, 661, 802, 823, 862, 865, 886, 909, 946, 987]}, "dispersion_cm-1": {"(ζ, 0, 0)": {"ζ = 0": [0, 0, 0, 54, 114, 138, 155, 167, 169, 187, 222, 263, 264, 286, 329, 347, 349, 408, 409, 415, 454, 460, 479, 480, 532, 582, 615, 651, 761, 779, 828, 884, 898, 906, 969, 1017], "ζ = 1/2*": [44, 69, 91, 98, 104, 122, 158, 165, 167, 207, 217, 276, 287, 299, 316, 325, 342, 368, 409, 413, 442, 448, 492, 504, 538, 548, 606, 678, 760, 783, 851, 886, 893, 909, 954, 1007], "ζ = 1": [46, 78, 81, 133, 138, 138, 148, 149, 174, 222, 228, 280, 285, 305, 322, 329, 341, 365, 376, 394, 413, 451, 506, 509, 544, 560, 579, 700, 760, 785, 878, 882, 889, 908, 934, 997]}, "(0, ζ, 0)": {"ζ = 0": [0, 0, 0, 93, 103, 138, 155, 167, 169, 190, 222, 247, 266, 286, 347, 349, 392, 400, 408, 409, 415, 454, 480, 509, 563, 582, 595, 625, 761, 828, 856, 892, 906, 906, 952, 969], "ζ = 1/2*": [35, 76, 112, 126, 133, 144, 168, 189, 194, 250, 258, 285, 292, 303, 322, 332, 335, 350, 388, 395, 421, 443, 487, 519, 564, 567, 569, 651, 812, 815, 857, 885, 889, 902, 935, 984], "ζ = 2/3*": [-12, 66, 123, 131, 143, 145, 166, 179, 213, 226, 263, 267, 292, 303, 312, 329, 332, 365, 378, 396, 420, 449, 479, 523, 561, 564, 564, 674, 799, 803, 867, 881, 896, 896, 932, 990], "ζ = 1": [46, 78, 81, 133, 138, 138, 148, 149, 174, 222, 228, 280, 285, 305, 322, 329, 341, 365, 376, 394, 413, 451, 506, 509, 544, 560, 579, 700, 760, 785, 878, 882, 889, 908, 934, 997]}, "(0, 0, ζ)": {"ζ = 0": [0, 0, 0, 54, 103, 138, 155, 169, 187, 198, 222, 248, 264, 286, 329, 347, 365, 393, 408, 410, 415, 454, 479, 480, 532, 582, 601, 696, 761, 779, 828, 868, 906, 907, 969, 998], "ζ = 1/4*": [25, 38, 46, 59, 97, 130, 148, 159, 199, 202, 211, 265, 266, 282, 332, 338, 365, 394, 408, 411, 414, 453, 479, 480, 532, 582, 601, 696, 760, 779, 828, 869, 906, 907, 969, 998], "ζ = 1/2": [-32, 62, 72, 84, 92, 109, 135, 159, 199, 204, 210, 269, 275, 279, 328, 334, 365, 395, 408, 412, 413, 452, 479, 479, 533, 582, 601, 696, 760, 779, 827, 869, 906, 908, 970, 998]}}, "density_of_states": {"bin_width_cm-1": 100, "percent_of_modes": [7, 17, 12, 16, 10, 10, 4, 3, 11, 8, 0], "percent_imaginary": 0.3}, "mean_frequency_cm-1": null, "zero_point_energy_meV_per_atom": null, "vibrational_entropy_J_per_K_mol_atoms": null, "isochoric_heat_capacity_J_per_K_mol_atoms": null}, "ground_state": {"method": "r²SCAN", "program": "our DFT code", "energy_above_hull_meV_per_atom": 71, "magnetic_order": "none"}, "notes_on_the_results": {"notes": ["There are imaginary modes at 2 of the 6 wavevectors that were calculated. The lowest calculated mode is 48i cm⁻¹ at q = (1, 0, 1/2). It has 65% of its kinetic energy on Sr and 33% on O, and moves the atoms mostly along b. Sr moves furthest. So the crystal would distort at 0 K, unless zero-point motion prevents it. Heat can make such a structure stable, which harmonic phonons can't show.", "The sums over the modes don't count as values, since they need every mode to be real. With every imaginary mode, which is 0.3% of all, taken as a real one of the same size, the sums over the zone give a mean frequency of 441 cm⁻¹, a zero-point energy of 82.0 meV per atom, and at 298 K an entropy of 17.6 and a heat capacity of 17.1 J/(K·mol of atoms). The lowest gap in the spectrum runs from 700 to 759 cm⁻¹."]}, "run_times": {"this_property": ["Our DFT code, r²SCAN single point, 101 runs: from 9 s (12 atoms, 72 k-points) to 34 s (24 atoms, 36 k-points) on 4 vCPUs (AMD EPYC), summing to 34 min.", "Our DFT code, r²SCAN DFPT permittivity and Born charges with their ground state (12 atoms, 64 k-points, further k-points of its own for the field's response): 16 s on 16 vCPUs (AMD EPYC).", "phonopy, phonon spectrum and thermal properties from given force constants (12 atoms): 10 s on 4 vCPUs (Intel Xeon).", "phonopy, phonon density of states from given force constants (12 atoms): 4 s on 4 vCPUs (Intel Xeon).", "phonopy, phonon dispersion from given force constants (12 atoms): 1 s on 4 vCPUs (Intel Xeon).", "Together these used 2.4 vCPU-hours."]}}